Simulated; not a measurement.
{"series": "Pairs of Y on a site of Ca with a defect on a site of F in fluorite-type CaF2, at the charge 0", "what_changes": "the partner", "about": "These values are gathered from the members' own records, and the series may have further members that aren't given here. A pair of members is compared in the methods that have both. The methods disagree on it if two put it in opposite orders, each by more than any stated margin, and it's otherwise too close to tell if one is within that margin. Signs are counted likewise. A percentage is null where the mean size is within the margin. Agreement between methods doesn't show that they're right.", "quantities": [{"quantity": "the relaxation volume, in Å³", "methods_and_checks": ["Plane-wave PAW DFT, from supercells' stresses, with each method on its own lattice. Against measurements, and as a share of their mean size, HSE06 missed the volumes of 12 dopants in Si, Ge, GaAs and diamond by 20% on average, the pressure shifts of 16 levels in Si, Ge, GaAs and InP by 19%, and the traceless dipoles of 6 defects in Si and diamond by 26%, with every clear sign right. Most of those levels' shifts are largely the band's own. No other host was checked, and so no oxide or nitride."], "members": [{"member": "O on a site of F", "HSE06": 0.0, "DD-r²SCAN": 0.5, "r²SCAN": 0.7}, {"member": "a vacancy of F", "HSE06": 2.8, "DD-r²SCAN": 3.1, "r²SCAN": 3.1}], "agreement": {"margin": 0.7, "all methods": {"on_each_member's_sign": {"agree": 1, "disagree": 0, "too_close_to_tell": 1}, "on_each_pair's_order": {"agree": 1, "disagree": 0}}, "DD-r²SCAN against HSE06": {"on_each_member's_sign": {"agree": 1, "disagree": 0, "too_close_to_tell": 1}, "on_each_pair's_order": {"agree": 1, "disagree": 0}, "mean_difference": 0.4, "mean_absolute_difference_as_percent_of_the_mean_size": 28.6, "mean_absolute_difference_in_changes_between_members_as_percent_of_their_mean_size": 7.1}, "r²SCAN against HSE06": {"on_each_member's_sign": {"agree": 1, "disagree": 0, "too_close_to_tell": 1}, "on_each_pair's_order": {"agree": 1, "disagree": 0}, "mean_difference": 0.5, "mean_absolute_difference_as_percent_of_the_mean_size": 35.7, "mean_absolute_difference_in_changes_between_members_as_percent_of_their_mean_size": 14.3}}}]}